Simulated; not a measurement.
{"series": "Adsorption of AcOH on GaN(10-10)", "what_changes": "how the surface is ended", "about": "These values are gathered from the members' own records, and the series may have further members that aren't given here. A pair of members is compared in the methods that have both. The methods disagree on it if two put it in opposite orders, each by more than any stated margin, and it's otherwise too close to tell if one is within that margin. Signs are counted likewise. A percentage is null where the mean size is within the margin. Agreement between methods doesn't show that they're right.", "quantities": [{"quantity": "adsorption energy, in eV", "methods_and_checks": ["Plane-wave PAW DFT, with one adsorbate in a periodic slab's cell. A learned potential proposed the poses, r²SCAN+rVV10 relaxed the best, and the other functionals took its lowest structure, which they relaxed again on metals and left as it was elsewhere, so another form may be lower in them. Each value is for the lowest structure found in which the adsorbate stays whole, counted from the clean slab and the free adsorbate, and is negative for binding. A member that reacted in every start, or in effect in its lowest structure, is missing. Reactions weren't searched for and no barrier was calculated, so a member with no remark on a lower product may be only metastable too. Members can also differ in their cell, as each one's coverage shows, and unlike surfaces in their slab's thickness and in how fully they're ended."], "members": [{"member": "bare GaN(10-10)", "note": "1.0 per nm²; O bonded to the surface's Ga at 1.85 Å, hydrogen-bonded; the search also met a lower product of a reaction, at -3.71 eV in r²SCAN+rVV10; its class is unchecked against measurements", "r²SCAN+rVV10": -1.63, "rev-vdW-DF2": -1.36, "RPBE-D3": -1.16, "HSE06-D3": -1.71, "ωB97M-V": -1.72}, {"member": "GaN(10-10), with one F on each top Ga and one H on each top N", "note": "1.0 per nm²; hydrogen-bonded; its class is unchecked against measurements", "r²SCAN+rVV10": -1.02, "rev-vdW-DF2": -0.86, "RPBE-D3": -0.78, "HSE06-D3": -0.95, "ωB97M-V": -1.02}, {"member": "GaN(10-10), with one NH₂ on each top Ga and one H on each top N", "note": "1.0 per nm²; hydrogen-bonded; the search also met a lower product of a reaction, at -1.27 eV in r²SCAN+rVV10; its class is unchecked against measurements", "r²SCAN+rVV10": -0.76, "rev-vdW-DF2": -0.65, "RPBE-D3": -0.68, "HSE06-D3": -0.72, "ωB97M-V": -0.65}, {"member": "GaN(10-10), with one OH on each top Ga and one H on each top N", "note": "1.0 per nm²; hydrogen-bonded; its class is unchecked against measurements", "r²SCAN+rVV10": -1.0, "rev-vdW-DF2": -0.87, "RPBE-D3": -0.8, "HSE06-D3": -0.95, "ωB97M-V": -0.94}], "agreement": {"margin": 0.05, "all methods": {"on_each_member's_sign": {"agree": 4, "disagree": 0}, "on_each_pair's_order": {"agree": 5, "disagree": 0, "too_close_to_tell": 1}}, "rev-vdW-DF2 against r²SCAN+rVV10": {"on_each_member's_sign": {"agree": 4, "disagree": 0}, "on_each_pair's_order": {"agree": 5, "disagree": 0, "too_close_to_tell": 1}, "mean_difference": 0.167, "mean_absolute_difference_as_percent_of_the_mean_size": 15.2, "mean_absolute_difference_in_changes_between_members_as_percent_of_their_mean_size": 19.4}, "RPBE-D3 against r²SCAN+rVV10": {"on_each_member's_sign": {"agree": 4, "disagree": 0}, "on_each_pair's_order": {"agree": 5, "disagree": 0, "too_close_to_tell": 1}, "mean_difference": 0.247, "mean_absolute_difference_as_percent_of_the_mean_size": 22.4, "mean_absolute_difference_in_changes_between_members_as_percent_of_their_mean_size": 46.0}, "HSE06-D3 against r²SCAN+rVV10": {"on_each_member's_sign": {"agree": 4, "disagree": 0}, "on_each_pair's_order": {"agree": 5, "disagree": 0, "too_close_to_tell": 1}, "mean_difference": 0.02, "mean_absolute_difference_as_percent_of_the_mean_size": 5.4, "mean_absolute_difference_in_changes_between_members_as_percent_of_their_mean_size": 17.5}, "ωB97M-V against r²SCAN+rVV10": {"on_each_member's_sign": {"agree": 4, "disagree": 0}, "on_each_pair's_order": {"agree": 5, "disagree": 0, "too_close_to_tell": 1}, "mean_difference": 0.02, "mean_absolute_difference_as_percent_of_the_mean_size": 5.9, "mean_absolute_difference_in_changes_between_members_as_percent_of_their_mean_size": 25.1}}}]}